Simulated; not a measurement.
{"formula": "Y10Al3Bi3", "space_group": "P-62m", "property": "magnetic ground state among collinear orders", "method": {"name": "r²SCAN", "program": "dft", "known_error": "On metals with no moment on V to Ni or in an f shell in our tests, it told rightly whether a magnet has a net moment or is an antiferromagnet in 4 of 7, gave moments to 7 of 18 that have no magnetic order, and made weak magnets' moments several times too large. Its competing phases and elements may have used any of our builds. Put on one zero, their energies agreed within 0.13 meV per atom in nine of ten, but about one magnetic run in fifty ended in another state."}, "notes": ["The moments are spins alone, and a site's is that within a sphere whose radius is about 0.4 of its atom's shortest bond.", "A label such as Y2 counts that element's sites, in the structure's order.", "The values with spin–orbit coupling rest on a further run, with no atom moved and the spins started along c. All the others leave it out."], "caution": "Some of these results are doubtful; see the notes after them.", "values": {"magnetic_order": "ferromagnetic", "kind_of_order_is_decided_in_this_method": false, "net_moment_μB_per_formula_unit": 0.62, "magnetisation_T": 0.016, "site_moments_μB": {"Y2": 0.06, "Y3": 0.03}, "spin_polarisation_at_fermi_level_percent": -7, "with_spin_orbit": {"net_spin_moment_μB_per_formula_unit": 1.02}, "without_it_on_the_same_k_points": {"net_spin_moment_μB_per_formula_unit": 1.03}, "list_of_orders": [{"order": "parallel spins", "energy_meV_per_magnetic_atom": -1.3}, {"order": "no moments", "energy_meV_per_magnetic_atom": 0}]}, "structure": {"cell": {"a": 8.93, "c": 6.585}, "sites": [["Y", "3f", 0.2389, 0, 0], ["Y", "3g", 0.7618, 0, 0.5], ["Y", "4h", "1/3", "2/3", 0.2378], ["Al", "3f", 0.6057, 0, 0], ["Bi", "3g", 0.3973, 0, 0.5]], "relaxed_in": "r²SCAN", "starting_structure": "a guess, made by putting other elements into another crystal's structure, and relaxing or resizing it with learned potentials"}, "ground_state": {"method": "r²SCAN", "program": "dft", "energy_above_hull_meV_per_atom": 3}, "notes_on_the_results": {"notes": ["By their coarse meshes of k-points, the list's energies can be several meV off.", "The polarisation is averaged over about 0.1 eV, and is negative since it favours the minority spin.", "The magnetic order is undecided, since the lowest states are too close to rank with confidence. One of them has no moments, and the values are for another. DFT often gives a metal weak moments that the real one lacks, so this one's may not be real.", "No state is clearly lower than this one, of those found from eight collinear starts. The list's distances and energies, per magnetic atom, are from rougher runs with fewer k-points, on the structure relaxed from parallel spins. With the full k-points, and relaxed only where that promised a gain, the best other state lies 0.3 meV per magnetic atom higher. One rougher run, whose opposed spins are slight within the atomic spheres, ended 0.7 meV per magnetic atom below parallel spins, and isn't counted among the other states. The atoms that count as magnetic here are 7/10 of the Y.", "Its states at the Fermi level have no value with spin–orbit coupling, since the ground state and the further runs with it and without it don't all have the same net moment, which may or may not be the coupling's doing."]}}